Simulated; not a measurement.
{"series": "Wet etching by H₃O⁺ (hydrolysis), with 2 further water molecules: M(OH)₂(H₂O)–PH₂", "what_changes": "the element M", "about": "These values are gathered from the members' own records, and the series may have further members that aren't given here. A pair of members is compared in the methods that have both. The methods disagree on it if two put it in opposite orders, each by more than any stated margin, and it's otherwise too close to tell if one is within that margin. Signs are counted likewise. A percentage is null where the mean size is within the margin. Agreement between methods doesn't show that they're right.", "quantities": [{"quantity": "the free-energy barrier at 25 °C, in kJ/mol, as the largest rise from the separate reactants, their complex or an intermediate", "methods_and_checks": ["Each cluster is a free molecule, whose name gives the bond that breaks after a dash, or as atoms 1 and 2 of its SMILES, and one step's rate isn't a film's etch rate. The functionals' values are def2-TZVPD single points by PySCF 2.15.1, in SMD water unless another continuum is named, on B3LYP-D4's structures, which a learned potential proposed, and with B3LYP-D4's vibrations. Any CCSD(T) is Psi4 1.11's DLPNO, with MP2's correction to the basis limit and ωB97M-V's solvation. The separate reactants are the cluster alone, and the etchant with its waters, each at 1 mol/L but for water, which is pure. Every method's barrier is along the path whose top is the lowest found by ωB97M-V, though it may start from a minimum beside that path, and every method's highest free energy is on that same path, which needn't be the lowest by the other methods. These calculations missed their check against measurements. ωB97M-V's barriers are 13 kJ/mol (17%) off on average for molecules in water, and order 49 of 53 clearly different pairs rightly, but its differences are about as far off as the measured ones are large. Against films' etch rates it's 27 kJ/mol (30%) off for Si, Ge and their compounds, and 44 (54%) too low for metals' oxides. It orders only 24 of 35 clear pairs of films rightly, and wrongly makes nitride faster than silica in dilute HF, and Ge slower than Si in H₂O₂.", "A metal starts with at most four neighbours here, fewer than it has in many solids, and so may react far more easily than its film. Its levels include its uptake of water, which is taken to be fast, so they aren't like for like with a nonmetal's. It can take up only the case's own few waters, which it shares with any second metal, so it may still have too few.", "Water's own path also runs in such a bath, so a barrier above water's doesn't mean that this etchant slows the step."], "members": [{"member": "Ga(OH)₂(H₂O)–PH₂", "note": "Hydrolysis. Its record lists a doubt.", "ωB97M-V": 70.6, "PBE0-D3(BJ)": 58.7, "r²SCAN-D4": 54.8, "LC-ωPBE-D3(BJ)": 55.5, "CCSD(T)": 70.8, "ωB97M-V in C-PCM": 72.1}, {"member": "In(OH)₂(H₂O)–PH₂", "note": "Hydrolysis.", "ωB97M-V": 91.1, "PBE0-D3(BJ)": 72.1, "r²SCAN-D4": 75.1, "LC-ωPBE-D3(BJ)": 71.0, "CCSD(T)": 89.3, "ωB97M-V in C-PCM": 96.8}], "agreement": {"margin": 4.0, "all methods": {"on_each_member's_sign": {"agree": 2, "disagree": 0}, "on_each_pair's_order": {"agree": 1, "disagree": 0}}, "PBE0-D3(BJ) against ωB97M-V": {"on_each_member's_sign": {"agree": 2, "disagree": 0}, "on_each_pair's_order": {"agree": 1, "disagree": 0}, "mean_difference": -15.4, "mean_absolute_difference_as_percent_of_the_mean_size": 19.1, "mean_absolute_difference_in_changes_between_members_as_percent_of_their_mean_size": 34.6}, "r²SCAN-D4 against ωB97M-V": {"on_each_member's_sign": {"agree": 2, "disagree": 0}, "on_each_pair's_order": {"agree": 1, "disagree": 0}, "mean_difference": -15.9, "mean_absolute_difference_as_percent_of_the_mean_size": 19.7, "mean_absolute_difference_in_changes_between_members_as_percent_of_their_mean_size": 1.0}, "LC-ωPBE-D3(BJ) against ωB97M-V": {"on_each_member's_sign": {"agree": 2, "disagree": 0}, "on_each_pair's_order": {"agree": 1, "disagree": 0}, "mean_difference": -17.6, "mean_absolute_difference_as_percent_of_the_mean_size": 21.8, "mean_absolute_difference_in_changes_between_members_as_percent_of_their_mean_size": 24.4}, "CCSD(T) against ωB97M-V": {"on_each_member's_sign": {"agree": 2, "disagree": 0}, "on_each_pair's_order": {"agree": 1, "disagree": 0}, "mean_difference": -0.8, "mean_absolute_difference_as_percent_of_the_mean_size": 1.2, "mean_absolute_difference_in_changes_between_members_as_percent_of_their_mean_size": 9.8}, "ωB97M-V in C-PCM against ωB97M-V": {"on_each_member's_sign": {"agree": 2, "disagree": 0}, "on_each_pair's_order": {"agree": 1, "disagree": 0}, "mean_difference": 3.6, "mean_absolute_difference_as_percent_of_the_mean_size": 4.5, "mean_absolute_difference_in_changes_between_members_as_percent_of_their_mean_size": 20.5}}}, {"quantity": "the path's highest free energy above the separate reactants at 25 °C, in kJ/mol", "methods_and_checks": ["Each cluster is a free molecule, whose name gives the bond that breaks after a dash, or as atoms 1 and 2 of its SMILES, and one step's rate isn't a film's etch rate. The functionals' values are def2-TZVPD single points by PySCF 2.15.1, in SMD water unless another continuum is named, on B3LYP-D4's structures, which a learned potential proposed, and with B3LYP-D4's vibrations. Any CCSD(T) is Psi4 1.11's DLPNO, with MP2's correction to the basis limit and ωB97M-V's solvation. The separate reactants are the cluster alone, and the etchant with its waters, each at 1 mol/L but for water, which is pure. Every method's barrier is along the path whose top is the lowest found by ωB97M-V, though it may start from a minimum beside that path, and every method's highest free energy is on that same path, which needn't be the lowest by the other methods. These calculations missed their check against measurements. ωB97M-V's barriers are 13 kJ/mol (17%) off on average for molecules in water, and order 49 of 53 clearly different pairs rightly, but its differences are about as far off as the measured ones are large. Against films' etch rates it's 27 kJ/mol (30%) off for Si, Ge and their compounds, and 44 (54%) too low for metals' oxides. It orders only 24 of 35 clear pairs of films rightly, and wrongly makes nitride faster than silica in dilute HF, and Ge slower than Si in H₂O₂.", "A metal starts with at most four neighbours here, fewer than it has in many solids, and so may react far more easily than its film. Its levels include its uptake of water, which is taken to be fast, so they aren't like for like with a nonmetal's. It can take up only the case's own few waters, which it shares with any second metal, so it may still have too few.", "Water's own path also runs in such a bath, so a barrier above water's doesn't mean that this etchant slows the step."], "members": [{"member": "Ga(OH)₂(H₂O)–PH₂", "ωB97M-V": 43.5, "PBE0-D3(BJ)": 24.7, "r²SCAN-D4": 23.5, "LC-ωPBE-D3(BJ)": 30.3, "CCSD(T)": 47.0, "ωB97M-V in C-PCM": 32.6}, {"member": "In(OH)₂(H₂O)–PH₂", "ωB97M-V": 40.0, "PBE0-D3(BJ)": 30.6, "r²SCAN-D4": 24.9, "LC-ωPBE-D3(BJ)": 27.1, "CCSD(T)": 43.6, "ωB97M-V in C-PCM": 26.8}], "agreement": {"margin": 4.0, "all methods": {"on_each_member's_sign": {"agree": 2, "disagree": 0}, "on_each_pair's_order": {"agree": 0, "disagree": 1}}, "PBE0-D3(BJ) against ωB97M-V": {"on_each_member's_sign": {"agree": 2, "disagree": 0}, "on_each_pair's_order": {"agree": 0, "disagree": 0, "too_close_to_tell": 1}, "mean_difference": -14.1, "mean_absolute_difference_as_percent_of_the_mean_size": 33.8, "mean_absolute_difference_in_changes_between_members_as_percent_of_their_mean_size": null}, "r²SCAN-D4 against ωB97M-V": {"on_each_member's_sign": {"agree": 2, "disagree": 0}, "on_each_pair's_order": {"agree": 0, "disagree": 0, "too_close_to_tell": 1}, "mean_difference": -17.6, "mean_absolute_difference_as_percent_of_the_mean_size": 42.0, "mean_absolute_difference_in_changes_between_members_as_percent_of_their_mean_size": null}, "LC-ωPBE-D3(BJ) against ωB97M-V": {"on_each_member's_sign": {"agree": 2, "disagree": 0}, "on_each_pair's_order": {"agree": 0, "disagree": 0, "too_close_to_tell": 1}, "mean_difference": -13.0, "mean_absolute_difference_as_percent_of_the_mean_size": 31.3, "mean_absolute_difference_in_changes_between_members_as_percent_of_their_mean_size": null}, "CCSD(T) against ωB97M-V": {"on_each_member's_sign": {"agree": 2, "disagree": 0}, "on_each_pair's_order": {"agree": 0, "disagree": 0, "too_close_to_tell": 1}, "mean_difference": 3.55, "mean_absolute_difference_as_percent_of_the_mean_size": 8.5, "mean_absolute_difference_in_changes_between_members_as_percent_of_their_mean_size": null}, "ωB97M-V in C-PCM against ωB97M-V": {"on_each_member's_sign": {"agree": 2, "disagree": 0}, "on_each_pair's_order": {"agree": 0, "disagree": 0, "too_close_to_tell": 1}, "mean_difference": -12.0, "mean_absolute_difference_as_percent_of_the_mean_size": 28.9, "mean_absolute_difference_in_changes_between_members_as_percent_of_their_mean_size": null}}}]}